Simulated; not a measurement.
{"series": "Local modes of Al_In in bixbyite In₂O₃, by charge", "what_changes": "the charge", "about": "These values are gathered from the members' own records, and the series may have further members that aren't given here. A pair of members is compared in the methods that have both. The methods disagree on it if two put it in opposite orders, each by more than any stated margin, and it's otherwise too close to tell if one is within that margin. Signs are counted likewise. A percentage is null where the mean size is within the margin. Agreement between methods doesn't show that they're right.", "quantities": [{"quantity": "the harmonic wavenumber of the highest local vibrational mode of the defect's light atoms and their neighbours, in cm⁻¹", "methods_and_checks": ["Plane-wave PAW DFT in VASP, by finite displacements, in cells of 64 to 224 sites. Each method relaxes the defect itself, on one fixed lattice. A mode counts as local only outside the host's phonon bands, so a defect with none may still vibrate faster than one whose mode lies in a gap between them. Another method's value is for the mode that is highest in r²SCAN, though it may not be that method's own highest. It's r²SCAN's value times their ratio, which may be from a smaller cell or fewer k-points. A small v is a vacancy. For modes of heavier atoms, r²SCAN passed a check against 45 measured lines in semiconductors, with none in an oxide. It found no mode for one. Its harmonic values of the rest were 2.0% off on average and 9% at worst, and its changes between defects in one host were 8% off, with the right sign in 269 of the 270 that were over 3%. HSE06 was about 2% off, and PBEsol and RPBE 3 to 4% too low."], "members": [{"member": "0", "note": "In r²SCAN it lies in the gap between the host's phonon bands, from 259 to 290 cm⁻¹. The light atom with the largest share is Al (34%), which is nearest to O at 1.98 Å and O at 1.98 Å.", "r²SCAN": 281.0, "HSE06": 275.0, "PBEsol": 275.0, "RPBE": 277.0}, {"member": "+1", "note": "In r²SCAN it lies in the gap between the host's phonon bands, from 259 to 290 cm⁻¹, but so near them that the longest longitudinal optical waves, which the cell lacks, may reach it. It's mostly a motion of the atoms about the light ones.", "r²SCAN": 273.0, "HSE06": 267.0}], "agreement": {"margin": 10.0, "all methods": {"on_each_member's_sign": {"agree": 2, "disagree": 0}, "on_each_pair's_order": {"agree": 0, "disagree": 0, "too_close_to_tell": 1}}, "HSE06 against r²SCAN": {"on_each_member's_sign": {"agree": 2, "disagree": 0}, "on_each_pair's_order": {"agree": 0, "disagree": 0, "too_close_to_tell": 1}, "mean_difference": -6.0, "mean_absolute_difference_as_percent_of_the_mean_size": 2.2, "mean_absolute_difference_in_changes_between_members_as_percent_of_their_mean_size": null}}}]}